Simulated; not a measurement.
{"subject": "Diffusion of Al in place of Ta, with one Ta vacancy, along the (11-22) twin boundary of TaN (WC type)", "series": ["Vacancies, alone or with a guest, diffusing along the (11-22) twin boundary of TaN (WC type), in which the moving element changes", "Diffusion of Al in place of Ta, with one Ta vacancy, along grain boundaries of TaN (WC type), in which the boundary changes"], "method": "Plane-wave PAW r²SCAN, at a cutoff of 510 eV, with no spin–orbit coupling, zero-point energy, tunnelling or entropy. The periodic cell has 208 sites and one defect, 9.7 Å from its images. Its size is fixed, as are the atoms at its second boundary, 14.3 Å away. The perfect crystal's cell has 128 sites, and meshes that are about as dense. The perfect crystal's lowest form was also relaxed in r²SCAN in a cell of 432 sites. That changes its lowest energy by -0.21 eV in r²SCAN, and the segregation energies count from there. PBEsol and RPBE take r²SCAN's change. The perfect crystal's barriers are still the smaller cell's. A learned potential proposed the defect's forms and the hops between them, some of several atoms at once, within about 4.5 Å of the boundary. An optimiser of ours then relaxed on r²SCAN's forces the forms that might be lowest, and the forms and saddles of the lowest routes, aiming at 0.03 eV/Å, on 4 k-points and with a Gaussian smearing of 0.25 eV. Those runs had no spin. Hops in which atoms pass from site to site in a ring round the cell were left out. Each relaxed hop was traced from end to end, in steps that move no atom by more than about 1 Å, so a short one may have no points but its ends and its top. No frequencies were calculated. Each energy is a single point on 24 k-points, with a search for lower electronic states, extrapolated from a smearing of 0.15 eV. There the program solves a few k-points and interpolates to the rest, and the search's trials take a coarser mesh. The other methods are such single points on r²SCAN's deciding structures, on 24 k-points, scaled to their own volume of TaN: PBEsol (480 eV, lengths × 0.9954) and RPBE (480 eV, lengths × 1.0098). Lengths, charges and moments are r²SCAN's. A route is a chain of hops that carries Al on without end, at least partly along the named direction, and its migration barrier is its highest point over that defect's lowest form. A guest and its vacancy or extra atom travel together, within about half the cell's width, so routes on which they part are left out. Of the host's atoms only Ta was sent from site to site, so forms and routes with antisites weren't sought, though any that turned up count. They could raise or lower the barrier. Each migration barrier counts from the lowest state in its own cell, so where the boundary binds the mover it can have a higher one than the crystal and still carry more.", "known_errors": "In random cases without a gap, a second search, twice as hard and on another potential, changed the easiest direction's value by 0.03 eV on average (2% of the mean value), and by over 0.1 eV in 4 of 32, and the other direction's by 0.02 eV on average (1% of the mean value), and by over 0.1 eV in 3 of 32. In tests, mostly of metals' grain boundaries, a new search in a cell of about twice the area changed the easiest direction's value by 0.15 eV on average (8% of the mean value), and by over 0.1 eV in 7 of 12, and the other direction's by 0.13 eV on average (6% of the mean value), and by over 0.1 eV in 3 of 11. One ordered boundary or interface at 0 K isn't a real one, which is more disordered and has many routes. ", "lab_check": "Too few measurements could be compared to pass or fail our migration barriers in conducting compounds. The mean error of r²SCAN was 1.56 eV for 3 loosely measured activation energies of guests in films of TiN (205% of their size, with all of ours too high). Such measurements disagree widely, and a film may have open gaps between its grains.", "clean_boundary": {"method": "r²SCAN", "crystal": "WC type", "disorientation_deg": 103.69, "energy_J_m2": 2.874, "excess_volume_A": 0.91, "work_of_separation_J_m2": 3.83, "roomiest_hole_radius_A": 2.39, "roomiest_hole_radius_in_the_bulk_A": 1.84, "repeat_in_coincidence_cells": 1, "found_by": "A search of 1,150 trials on interatomic potentials, ranked by the learned PET-MAD, varied the grains' slide, the boundary's number of atoms and its repeat, at the crystal's composition. r²SCAN relaxed the lowest candidates, and this is the lowest of those that ended soundly, or the simplest that ties with it."}, "doubts": ["Some of these results are doubtful; see the notes after them."], "in_the_perfect_crystal": [{"defect": "Al in place of Ta, with one Ta vacancy", "searched": {"PET-MAD": {"starts": 41, "forms": 24, "paths": 173}, "r²SCAN": {"forms": 8, "paths": 3, "further_tops_looked_at": 4}}, "forms": [{"form": "A", "Al": {"neighbours_A": {"N": [1.85, 1.85, 1.85]}, "next_atom_beyond_those_A": 3.12, "Voronoi_volume_A3": 13.0, "from_the_nearest_Ta_site_A": 1.1, "Bader_charge_e": 2.37, "moment_muB": -0.0}, "emptiest_Ta_site_before_it_was_emptied": {"neighbours_A": {"N": [2.23, 2.23, 2.23, 2.23, 2.23, 2.23]}, "next_atom_beyond_those_A": 2.88, "Voronoi_volume_A3": 10.8}, "nearest_atom_to_that_site_now_A": 1.79, "Al_to_that_A": 1.79, "over_the_lowest_form_eV": {"r²SCAN": 0.0}}, {"form": "B", "Al": {"neighbours_A": {"N": [2.14, 2.14, 2.22, 2.22, 2.28, 2.28]}, "next_atom_beyond_those_A": 2.79, "Voronoi_volume_A3": 10.7, "from_the_nearest_Ta_site_A": 0.14, "Bader_charge_e": 2.4}, "emptiest_Ta_site_before_it_was_emptied": {"neighbours_A": {"N": [2.23, 2.23, 2.23, 2.23, 2.23, 2.23]}, "next_atom_beyond_those_A": 2.88, "Voronoi_volume_A3": 10.8}, "nearest_atom_to_that_site_now_A": 2.32, "Al_to_that_A": 3.03, "over_the_lowest_form_eV": {"r²SCAN": 0.05}}], "main_hops": [{"hop": 1, "between_forms": ["B", "B"], "atoms_that_move_A": [["Al", 3.13]], "Al_at_the_top": {"neighbours_A": {"N": [1.83, 1.83]}, "next_atom_beyond_those_A": 2.47, "Voronoi_volume_A3": 12.4, "Bader_charge_e": 2.26, "moment_muB": 0.07}, "top_over_its_two_ends_eV": {"r²SCAN": [1.14, 1.14]}, "top_over_the_lowest_form_eV": {"r²SCAN": 1.19}}, {"hop": 2, "between_forms": ["B", "B"], "atoms_that_move_A": [["Ta", 2.77]], "Ta_at_the_top": {"neighbours_A": {"N": [1.94, 1.94]}, "next_atom_beyond_those_A": 2.55, "Voronoi_volume_A3": 12.9, "Bader_charge_e": 1.95, "moment_muB": 0.21}, "top_over_its_two_ends_eV": {"r²SCAN": [3.34, 3.34]}, "top_over_the_lowest_form_eV": {"r²SCAN": 3.39}}], "lowest_route_in_any_direction": {"hops_in_a_repeat": 4, "repeat_A": 2.94, "highest_hop": 2, "migration_barrier_eV": {"r²SCAN": 3.39, "PBEsol": 3.39, "RPBE": 3.16}}}], "at_the_boundary": [{"defect": "Al in place of Ta, with one Ta vacancy", "searched": {"PET-MAD": {"starts": 118, "forms": 194, "paths": 1019}, "r²SCAN": {"forms": 46, "paths": 23, "further_tops_looked_at": 21}}, "forms": [{"form": "A", "Al": {"height_A": 0.49, "neighbours_A": {"N": [1.8, 2.02, 2.14]}, "next_atom_beyond_those_A": 2.61, "Voronoi_volume_A3": 16.6, "from_the_nearest_Ta_site_A": 1.38, "Bader_charge_e": 1.97}, "emptiest_Ta_site_before_it_was_emptied": {"height_A": 1.97, "neighbours_A": {"N": [2.16, 2.17, 2.24, 2.27, 2.29]}, "next_atom_beyond_those_A": 2.81, "Voronoi_volume_A3": 14.0}, "nearest_atom_to_that_site_now_A": 2.34, "Al_to_that_A": 3.07, "over_the_lowest_form_eV": {"r²SCAN": 0.0}}, {"form": "B", "Al": {"height_A": 0.66, "neighbours_A": {"N": [1.88, 1.91]}, "next_atom_beyond_those_A": 2.78, "Voronoi_volume_A3": 15.8, "from_the_nearest_Ta_site_A": 1.84, "moment_muB": 0.01}, "emptiest_Ta_site_before_it_was_emptied": {"height_A": 0.97, "neighbours_A": {"N": [2.05, 2.16, 2.17, 2.26, 2.37]}, "next_atom_beyond_those_A": 2.81, "Voronoi_volume_A3": 13.3}, "nearest_atom_to_that_site_now_A": 2.04, "Al_to_that_A": 2.24, "host_atoms_well_off_their_sites": 1, "over_the_lowest_form_eV": {"r²SCAN": 0.84}}, {"form": "C", "Al": {"height_A": 1.01, "neighbours_A": {"N": [1.87, 2.0]}, "next_atom_beyond_those_A": 2.74, "Voronoi_volume_A3": 17.1, "from_the_nearest_Ta_site_A": 1.26, "Bader_charge_e": 1.34, "moment_muB": 0.01}, "emptiest_Ta_site_before_it_was_emptied": {"height_A": 0.97, "neighbours_A": {"N": [2.05, 2.16, 2.17, 2.26, 2.37]}, "next_atom_beyond_those_A": 2.81, "Voronoi_volume_A3": 13.3}, "nearest_atom_to_that_site_now_A": 2.08, "Al_to_that_A": 5.06, "over_the_lowest_form_eV": {"r²SCAN": 0.88}}, {"form": "D", "Al": {"height_A": 1.03, "neighbours_A": {"N": [1.88, 1.91]}, "next_atom_beyond_those_A": 2.75, "Voronoi_volume_A3": 16.4, "from_the_nearest_Ta_site_A": 1.2, "Bader_charge_e": 1.47}, "emptiest_Ta_site_before_it_was_emptied": {"height_A": 0.97, "neighbours_A": {"N": [2.05, 2.16, 2.17, 2.26, 2.37]}, "next_atom_beyond_those_A": 2.81, "Voronoi_volume_A3": 13.3}, "nearest_atom_to_that_site_now_A": 2.03, "Al_to_that_A": 5.15, "host_atoms_well_off_their_sites": 1, "over_the_lowest_form_eV": {"r²SCAN": 1.31}}, {"form": "E", "Al": {"height_A": 0.06, "neighbours_A": {"N": [1.92, 1.99]}, "next_atom_beyond_those_A": 2.51, "Voronoi_volume_A3": 14.9, "from_the_nearest_Ta_site_A": 1.73, "Bader_charge_e": 1.63, "moment_muB": 0.01}, "emptiest_Ta_site_before_it_was_emptied": {"height_A": 0.97, "neighbours_A": {"N": [2.05, 2.16, 2.17, 2.26, 2.37]}, "next_atom_beyond_those_A": 2.81, "Voronoi_volume_A3": 13.3}, "nearest_atom_to_that_site_now_A": 2.04, "Al_to_that_A": 2.32, "host_atoms_well_off_their_sites": 1, "over_the_lowest_form_eV": {"r²SCAN": 2.04}}], "main_hops": [{"hop": 1, "between_forms": ["one that isn't listed", "one that isn't listed"], "atoms_that_move_A": [["Ta", 2.3], ["Al", 0.85]], "Al_at_the_top": {"height_A": 0.5, "neighbours_A": {"N": [1.87, 1.91, 1.96]}, "next_atom_beyond_those_A": 2.65, "Voronoi_volume_A3": 15.0, "Bader_charge_e": 2.09, "moment_muB": 0.0}, "top_over_the_lowest_form_eV": {"r²SCAN": 2.55}}, {"hop": 2, "between_forms": ["one that isn't listed", "D"], "atoms_that_move_A": [["Ta", 2.2]], "Ta_at_the_top": {"height_A": 0.48, "neighbours_A": {"N": [1.93, 1.94]}, "next_atom_beyond_those_A": 2.58, "Voronoi_volume_A3": 14.9, "Bader_charge_e": 1.58}, "top_over_the_lowest_form_eV": {"r²SCAN": 2.6}}, {"hop": 3, "between_forms": ["B", "E"], "atoms_that_move_A": [["Al", 3.71]], "Al_at_the_top": {"height_A": 0.76, "neighbours_A": {"N": [1.86, 1.87]}, "next_atom_beyond_those_A": 2.25, "Voronoi_volume_A3": 13.2, "Bader_charge_e": 2.07, "moment_muB": -0.01}, "top_over_its_two_ends_eV": {"r²SCAN": [1.8, 0.6]}, "top_over_the_lowest_form_eV": {"r²SCAN": 2.63}}, {"hop": 4, "between_forms": ["D", "C"], "atoms_that_move_A": [["Ta", 1.76]], "Ta_at_the_top": {"height_A": 0.52, "neighbours_A": {"N": [1.94, 1.98]}, "next_atom_beyond_those_A": 2.55, "Voronoi_volume_A3": 16.1, "Bader_charge_e": 1.51, "moment_muB": 0.27}, "top_over_its_two_ends_eV": {"r²SCAN": [1.37, 1.8]}, "top_over_the_lowest_form_eV": {"r²SCAN": 2.68}}], "lowest_route_along_[1-100]": {"hops_in_a_repeat": 16, "repeat_A": {"[1-100]": 5.09, "[11-2-3]": 0.0}, "highest_hop": 4, "migration_barrier_eV": {"r²SCAN": 2.68, "PBEsol": 2.65, "RPBE": 2.51}}, "lowest_route_along_[11-2-3]": {"hops_in_a_repeat": 22, "repeat_A": {"[1-100]": 0.0, "[11-2-3]": 4.12}, "highest_hop": 3, "migration_barrier_eV": {"r²SCAN": 2.63, "PBEsol": 2.26, "RPBE": 2.51}}}], "result": {"in the perfect crystal": {"migration_barrier_eV": {"r²SCAN": 3.39, "PBEsol": 3.39, "RPBE": 3.16}}, "along [1-100]": {"migration_barrier_eV": {"r²SCAN": 2.68, "PBEsol": 2.65, "RPBE": 2.51}}, "along [11-2-3]": {"migration_barrier_eV": {"r²SCAN": 2.63, "PBEsol": 2.26, "RPBE": 2.51}}, "segregation_energy_eV_negative_if_bound": {"r²SCAN": -2.91, "PBEsol": -2.56, "RPBE": -2.7}, "easiest_top_over_the_lowest_state_in_the_perfect_crystal_eV": {"r²SCAN": -0.28, "PBEsol": -0.3, "RPBE": -0.19}, "easiest_direction_less_the_perfect_crystal_eV": {"r²SCAN": -0.76, "PBEsol": -1.13, "RPBE": -0.65}, "agreement": "The methods agree on the sign. In r²SCAN, PBEsol and RPBE the migration barrier is lower along the boundary. They span 0.48 eV, or 42% of the largest.", "with_the_segregation_energy_counted": {"about": "That difference plus the segregation energy is the change in the activation energy of the flux that this defect carries, while it's dilute and in equilibrium with the perfect crystal. A strongly bound one soon fills its sites, and then gains less. Another defect may carry more.", "easiest_direction_less_the_perfect_crystal_eV": {"r²SCAN": -3.67, "PBEsol": -3.69, "RPBE": -3.35}, "agreement": "The methods agree on the sign. In r²SCAN, PBEsol and RPBE that flux has a lower activation energy along the boundary. They span 0.34 eV, or 9% of the largest."}, "log10_rates": {"about": "The common logarithm of (kT/h) exp(−E/kT), per second, with that migration barrier as E. The prefactor is assumed, and entropies and correlation are left out, so it may be off by a few powers of ten. It's for a defect that is already there.", "at_100_C": {"easiest direction": {"r²SCAN": -22.6, "PBEsol": -17.6, "RPBE": -21.0, "spread": 5.0}, "perfect crystal": {"r²SCAN": -32.9, "PBEsol": -32.9, "RPBE": -29.8, "spread": 3.1}}, "at_400_C": {"easiest direction": {"r²SCAN": -6.5, "PBEsol": -3.8, "RPBE": -5.6, "spread": 2.7}, "perfect crystal": {"r²SCAN": -12.2, "PBEsol": -12.2, "RPBE": -10.5, "spread": 1.7}}}}, "structures": {"of": "Al in place of Ta, with one Ta vacancy, at the boundary, relaxed in r²SCAN", "cell_A": [[5.0862, 8.2328, 0.0], [-5.0862, 8.2328, 0.0], [0.0, 0.0, 28.5734]], "boundary_at_z_A": 14.29, "symbols": "N N N N N N N N Ta Ta Ta Ta Ta Ta Ta Ta Ta Ta Ta Ta Ta Ta Ta Ta N N N N N N N N N N N N N N N N N N N N N N N N N N N N N N N N N N N N N N N N N N N N N N N N N N N N N N N N N N N N N N N N N N N N N N N N N N N N N N N N N N N N N N N N N N N N N N N N Ta Ta Ta Ta Ta Ta Ta Ta Ta Ta Ta Ta Ta Ta Ta Ta Ta Ta Ta Ta Ta Ta Ta Ta Ta Ta Ta Ta Ta Ta Ta Ta Ta Ta Ta Ta Ta Ta Ta Ta Ta Ta Ta Ta Ta Ta Ta Ta Ta Ta Ta Ta Ta Ta Ta Ta Ta Ta Ta Ta Ta Ta Ta Ta Ta Ta Ta Ta Ta Ta Ta Ta Ta Ta Ta Ta Ta Ta Ta Ta Ta Ta Ta Ta Ta Ta Al", "lowest_form_A": [[2.83, 2.82, 1.04], [2.25, 0.76, 27.53], [2.83, 6.94, 1.04], [2.25, 4.88, 27.53], [2.83, 11.05, 1.04], [2.25, 8.99, 27.53], [2.83, 15.17, 1.04], [2.25, 13.11, 27.53], [1.9, 0.88, 0.98], [4.6, 1.99, 1.97], [0.49, 4.05, 26.61], [3.19, 2.94, 27.6], [1.9, 5.0, 0.98], [4.6, 6.11, 1.97], [0.49, 8.16, 26.61], [3.19, 7.05, 27.6], [1.9, 9.11, 0.98], [4.6, 10.22, 1.97], [0.49, 12.28, 26.61], [3.19, 11.17, 27.6], [1.9, 13.23, 0.98], [4.6, 14.34, 1.97], [0.49, 16.4, 26.61], [3.19, 15.29, 27.6], [0.36, 3.98, 2.12], [2.88, 0.92, 3.0], [0.33, 2.0, 4.05], [2.89, 3.04, 5.08], [0.35, 4.09, 6.11], [2.89, 1.02, 7.14], [0.34, 2.08, 8.16], [2.9, 3.11, 9.2], [0.33, 0.05, 10.22], [2.77, 1.17, 11.25], [0.34, 2.18, 12.15], [2.86, 3.36, 13.23], [2.28, 1.32, 15.3], [4.71, 0.12, 16.39], [2.2, 3.21, 17.27], [4.74, 2.14, 18.36], [2.2, 1.09, 19.37], [4.74, 0.03, 20.4], [2.2, 3.1, 21.43], [4.74, 2.05, 22.46], [2.2, 1.0, 23.49], [4.76, 4.07, 24.52], [2.2, 2.99, 25.57], [4.72, 1.93, 26.45], [0.36, 8.1, 2.12], [2.89, 5.04, 3.0], [0.33, 6.11, 4.05], [2.89, 7.15, 5.08], [0.34, 8.21, 6.11], [2.9, 5.13, 7.14], [0.35, 6.18, 8.16], [2.89, 7.23, 9.19], [0.33, 4.17, 10.22], [2.89, 5.26, 11.24], [0.44, 6.16, 12.11], [2.86, 7.31, 13.19], [2.25, 5.48, 15.3], [4.72, 4.28, 16.42], [2.18, 7.34, 17.27], [4.74, 6.26, 18.34], [2.2, 5.21, 19.37], [4.73, 4.15, 20.4], [2.2, 7.22, 21.43], [4.74, 6.17, 22.46], [2.2, 5.11, 23.49], [4.76, 8.18, 24.52], [2.2, 7.1, 25.57], [4.72, 6.05, 26.45], [0.36, 12.22, 2.12], [2.88, 9.15, 3.0], [0.33, 10.23, 4.05], [2.88, 11.27, 5.08], [0.35, 12.32, 6.12], [2.89, 9.26, 7.13], [0.34, 10.3, 8.18], [2.89, 11.36, 9.2], [0.4, 8.25, 10.14], [2.92, 9.33, 11.16], [0.37, 10.52, 12.16], [2.8, 11.66, 13.28], [2.22, 9.58, 15.25], [4.71, 8.39, 16.39], [2.2, 11.46, 17.32], [4.75, 10.37, 18.33], [2.2, 9.33, 19.37], [4.74, 8.27, 20.4], [2.2, 11.33, 21.43], [4.74, 10.28, 22.46], [2.2, 9.23, 23.49], [4.76, 12.3, 24.52], [2.2, 11.22, 25.57], [4.72, 10.16, 26.45], [0.36, 16.33, 2.12], [2.88, 13.27, 3.0], [0.33, 14.34, 4.05], [2.88, 15.39, 5.08], [0.35, 16.44, 6.1], [2.89, 13.37, 7.14], [0.35, 14.41, 8.17], [2.9, 15.48, 9.22], [0.34, 12.39, 10.23], [2.89, 13.51, 11.3], [0.35, 14.57, 12.12], [2.62, 15.7, 13.31], [2.22, 13.68, 15.35], [4.72, 12.5, 16.42], [2.18, 15.56, 17.29], [4.75, 14.48, 18.34], [2.19, 13.44, 19.38], [4.74, 12.38, 20.4], [2.19, 15.45, 21.43], [4.74, 14.4, 22.46], [2.2, 13.34, 23.49], [4.76, 16.41, 24.52], [2.2, 15.34, 25.57], [4.72, 14.28, 26.45], [2.03, 2.99, 3.03], [4.59, 4.06, 4.05], [2.04, 0.98, 5.09], [4.58, 2.03, 6.12], [2.04, 3.08, 7.14], [4.59, 0.01, 8.17], [2.04, 1.07, 9.2], [4.59, 2.02, 10.31], [2.02, 3.18, 11.24], [1.87, 1.19, 13.27], [3.25, 3.26, 15.25], [0.5, 2.13, 16.24], [3.06, 1.14, 17.31], [0.49, 0.08, 18.33], [3.04, 3.14, 19.37], [0.5, 2.09, 20.4], [3.04, 1.04, 21.43], [0.5, 4.11, 22.46], [3.04, 3.06, 23.49], [0.5, 2.01, 24.52], [3.06, 0.94, 25.55], [2.03, 7.1, 3.03], [4.59, 8.18, 4.05], [2.04, 5.1, 5.09], [4.58, 6.14, 6.11], [2.04, 7.19, 7.13], [4.59, 4.11, 8.19], [2.04, 5.18, 9.19], [4.59, 6.23, 10.21], [2.0, 7.31, 11.27], [4.6, 4.22, 12.27], [1.93, 5.31, 13.28], [3.15, 7.41, 15.18], [0.47, 6.25, 16.26], [3.04, 5.28, 17.3], [0.5, 4.18, 18.34], [3.04, 7.26, 19.37], [0.5, 6.21, 20.4], [3.04, 5.16, 21.43], [0.5, 8.22, 22.46], [3.04, 7.17, 23.49], [0.5, 6.13, 24.52], [3.06, 5.05, 25.55], [2.03, 11.22, 3.03], [4.59, 12.3, 4.05], [2.04, 9.22, 5.08], [4.58, 10.27, 6.11], [2.04, 11.31, 7.15], [4.58, 8.24, 8.16], [2.05, 9.28, 9.19], [4.58, 10.33, 10.21], [2.06, 11.4, 11.27], [4.52, 8.29, 12.28], [3.17, 11.52, 15.29], [0.51, 10.4, 16.33], [3.05, 9.38, 17.29], [0.5, 8.3, 18.34], [3.04, 11.38, 19.38], [0.5, 10.32, 20.4], [3.04, 9.28, 21.43], [0.5, 12.34, 22.46], [3.04, 11.29, 23.49], [0.5, 10.25, 24.52], [3.06, 9.17, 25.55], [2.03, 15.34, 3.03], [4.59, 16.41, 4.05], [2.04, 13.33, 5.09], [4.58, 14.38, 6.11], [2.04, 15.43, 7.14], [4.58, 12.36, 8.17], [2.06, 13.42, 9.21], [4.63, 14.47, 10.26], [2.03, 15.58, 11.28], [4.62, 12.4, 12.32], [1.86, 13.6, 13.32], [3.14, 15.6, 15.26], [0.46, 14.52, 16.25], [3.04, 13.5, 17.33], [0.49, 12.43, 18.35], [3.04, 15.5, 19.38], [0.5, 14.45, 20.4], [3.04, 13.39, 21.43], [0.5, 16.46, 22.46], [3.04, 15.41, 23.49], [0.5, 14.36, 24.52], [3.06, 13.28, 25.55], [6.21, 2.22, 13.8]], "top_of_the_easiest_route_A": [[2.83, 2.82, 1.04], [2.25, 0.76, 27.53], [2.83, 6.94, 1.04], [2.25, 4.88, 27.53], [2.83, 11.05, 1.04], [2.25, 8.99, 27.53], [2.83, 15.17, 1.04], [2.25, 13.11, 27.53], [1.9, 0.88, 0.98], [4.6, 1.99, 1.97], [0.49, 4.05, 26.61], [3.19, 2.94, 27.6], [1.9, 5.0, 0.98], [4.6, 6.11, 1.97], [0.49, 8.16, 26.61], [3.19, 7.05, 27.6], [1.9, 9.11, 0.98], [4.6, 10.22, 1.97], [0.49, 12.28, 26.61], [3.19, 11.17, 27.6], [1.9, 13.23, 0.98], [4.6, 14.34, 1.97], [0.49, 16.4, 26.61], [3.19, 15.29, 27.6], [0.36, 3.98, 2.13], [2.89, 0.92, 3.01], [0.34, 2.0, 4.06], [2.89, 3.04, 5.1], [0.36, 4.09, 6.12], [2.9, 1.02, 7.16], [0.36, 2.07, 8.18], [2.9, 3.12, 9.23], [0.36, 0.06, 10.26], [2.96, 1.12, 11.34], [0.34, 2.18, 12.2], [2.84, 3.44, 13.35], [2.17, 1.41, 15.29], [4.67, 0.26, 16.37], [2.17, 3.26, 17.34], [4.73, 2.16, 18.32], [2.18, 1.1, 19.33], [4.72, 0.04, 20.38], [2.19, 3.1, 21.42], [4.73, 2.05, 22.45], [2.19, 1.0, 23.48], [4.75, 4.07, 24.52], [2.2, 2.99, 25.57], [4.72, 1.93, 26.45], [0.36, 8.1, 2.13], [2.89, 5.04, 3.01], [0.34, 6.11, 4.06], [2.89, 7.16, 5.09], [0.35, 8.21, 6.12], [2.9, 5.14, 7.16], [0.36, 6.18, 8.18], [2.9, 7.24, 9.2], [0.35, 4.15, 10.26], [2.91, 5.24, 11.31], [0.4, 6.25, 12.17], [2.87, 7.49, 13.24], [2.11, 5.42, 15.33], [4.8, 4.25, 16.42], [2.15, 7.34, 17.29], [4.74, 6.23, 18.33], [2.18, 5.21, 19.35], [4.73, 4.16, 20.4], [2.18, 7.21, 21.41], [4.73, 6.16, 22.45], [2.19, 5.11, 23.48], [4.75, 8.18, 24.52], [2.2, 7.1, 25.57], [4.72, 6.05, 26.45], [0.36, 12.22, 2.13], [2.89, 9.15, 3.01], [0.33, 10.23, 4.06], [2.89, 11.27, 5.09], [0.35, 12.32, 6.12], [2.9, 9.26, 7.15], [0.36, 10.3, 8.19], [2.9, 11.36, 9.21], [0.36, 8.28, 10.24], [2.91, 9.35, 11.29], [0.37, 10.42, 12.21], [2.82, 11.58, 13.26], [2.34, 9.58, 15.33], [4.63, 8.2, 16.42], [2.24, 11.43, 17.28], [4.7, 10.36, 18.43], [2.18, 9.32, 19.36], [4.73, 8.26, 20.39], [2.19, 11.34, 21.42], [4.73, 10.28, 22.45], [2.19, 9.23, 23.48], [4.75, 12.3, 24.52], [2.2, 11.22, 25.57], [4.72, 10.16, 26.45], [0.36, 16.33, 2.13], [2.89, 13.27, 3.01], [0.33, 14.35, 4.06], [2.89, 15.39, 5.1], [0.35, 16.44, 6.12], [2.9, 13.37, 7.15], [0.36, 14.42, 8.19], [2.91, 15.47, 9.21], [0.34, 12.4, 10.26], [2.9, 13.46, 11.27], [0.39, 14.56, 12.18], [2.82, 15.51, 13.2], [2.3, 13.66, 15.31], [4.78, 12.6, 16.36], [2.17, 15.6, 17.26], [4.73, 14.52, 18.32], [2.2, 13.45, 19.35], [4.73, 12.39, 20.39], [2.19, 15.46, 21.41], [4.73, 14.4, 22.44], [2.19, 13.34, 23.48], [4.75, 16.42, 24.52], [2.2, 15.34, 25.56], [4.72, 14.28, 26.45], [2.03, 2.99, 3.03], [4.59, 4.06, 4.06], [2.05, 0.99, 5.1], [4.59, 2.04, 6.13], [2.05, 3.08, 7.16], [4.6, 0.01, 8.19], [2.07, 1.06, 9.23], [4.6, 2.1, 10.27], [2.03, 3.16, 11.31], [4.61, 0.0, 12.36], [1.33, 3.36, 15.42], [2.98, 1.24, 17.22], [0.46, 0.08, 18.29], [3.02, 3.16, 19.35], [0.48, 2.08, 20.39], [3.03, 1.05, 21.41], [0.5, 4.11, 22.45], [3.04, 3.06, 23.48], [0.49, 2.01, 24.52], [3.05, 0.94, 25.54], [2.03, 7.1, 3.03], [4.59, 8.18, 4.06], [2.05, 5.1, 5.1], [4.59, 6.15, 6.12], [2.05, 7.2, 7.16], [4.6, 4.13, 8.19], [2.06, 5.17, 9.22], [4.61, 6.23, 10.25], [2.05, 7.3, 11.26], [4.61, 4.19, 12.35], [1.92, 5.33, 13.29], [3.13, 7.34, 15.29], [0.44, 6.38, 16.25], [3.06, 5.21, 17.26], [0.48, 4.16, 18.32], [3.03, 7.25, 19.35], [0.49, 6.21, 20.37], [3.03, 5.16, 21.41], [0.49, 8.23, 22.45], [3.04, 7.17, 23.48], [0.49, 6.13, 24.51], [3.05, 5.05, 25.54], [2.03, 11.22, 3.03], [4.59, 12.3, 4.06], [2.05, 9.22, 5.1], [4.59, 10.27, 6.12], [2.05, 11.31, 7.15], [4.6, 8.25, 8.18], [2.06, 9.3, 9.21], [4.61, 10.33, 10.25], [2.04, 11.41, 11.27], [4.6, 8.31, 12.33], [1.96, 9.42, 13.32], [3.34, 11.51, 15.21], [0.55, 10.42, 16.24], [3.1, 9.37, 17.3], [0.47, 8.35, 18.32], [3.04, 11.37, 19.37], [0.49, 10.33, 20.39], [3.03, 9.27, 21.42], [0.5, 12.34, 22.45], [3.04, 11.29, 23.48], [0.49, 10.25, 24.52], [3.05, 9.17, 25.54], [2.03, 15.34, 3.03], [4.59, 16.41, 4.06], [2.05, 13.34, 5.1], [4.59, 14.38, 6.12], [2.05, 15.43, 7.16], [4.6, 12.36, 8.18], [2.06, 13.41, 9.21], [4.6, 14.44, 10.25], [2.07, 15.52, 11.27], [4.63, 12.37, 12.35], [1.93, 13.54, 13.32], [3.1, 15.69, 15.19], [0.46, 14.44, 16.23], [3.06, 13.52, 17.28], [0.51, 12.42, 18.34], [3.02, 15.52, 19.34], [0.49, 14.44, 20.38], [3.04, 13.4, 21.41], [0.5, 16.46, 22.45], [3.04, 15.41, 23.48], [0.49, 14.36, 24.52], [3.05, 13.29, 25.54], [2.78, 1.59, 13.53]]}, "notes_on_the_results": {"doubts": ["For Al in place of Ta, with one Ta vacancy, in the perfect crystal: the final single point at its lowest form is magnetic, which lowers it by 0.06 eV in r²SCAN, and it wasn't relaxed in that state.", "For Al in place of Ta, with one Ta vacancy, in the perfect crystal: the final single point at its highest point in any direction is magnetic, which lowers it by 0.09 eV in r²SCAN, and it wasn't relaxed in that state."]}, "run_times": ["search for forms and paths on the learned potential PET-MAD (207 atoms): 7,616 s on 16 vCPUs (Intel Xeon).", "r²SCAN relaxations of forms, paths and saddles in the DFT code, 85 runs (207 atoms): 261 to 4,080 s each on 16 vCPUs (AMD EPYC, AMD EPYC 9755, Intel Xeon, Intel Xeon 6975P-C, Intel Xeon Platinum 8259CL, Intel Xeon Platinum 8488C).", "search for forms and paths on the learned potential PET-MAD, 14 runs (127 to 207 atoms): 2 to 4,366 s each on 8 vCPUs (AMD EPYC, Intel Xeon).", "r²SCAN single point, with a search for lower electronic states, in the DFT code, 16 runs (127 to 432 atoms): 59 to 420 s each on one H100.", "PBEsol stresses of the perfect crystal, for its lattice, in the DFT code (2 atoms): 7 s on 16 vCPUs (AMD EPYC).", "PBEsol single point, with a search for lower electronic states, in the DFT code, 6 runs (127 to 207 atoms): 27 to 40 s each on one H100.", "RPBE stresses of the perfect crystal, for its lattice, in the DFT code (2 atoms): 10 s on 16 vCPUs (AMD EPYC).", "RPBE single point, with a search for lower electronic states, in the DFT code, 6 runs (127 to 207 atoms): 35 to 104 s each on one H100.", "r²SCAN single point, with a search for lower electronic states, in the DFT code, 2 runs (128 to 208 atoms): 491 to 5,314 s each on 16 vCPUs (AMD EPYC).", "PBEsol single point, with a search for lower electronic states, in the DFT code, 2 runs (128 to 208 atoms): 308 to 922 s each on 16 vCPUs (AMD EPYC).", "RPBE single point, with a search for lower electronic states, in the DFT code, 2 runs (128 to 208 atoms): 261 to 1,080 s each on 16 vCPUs (AMD EPYC).", "r²SCAN relaxations of forms, paths and saddles in the DFT code, 16 runs (127 atoms): 226 to 2,984 s each on 8 vCPUs (AMD EPYC, AMD EPYC 9755, Intel Xeon).", "r²SCAN relaxation (127 atoms): 360 s on 8 vCPUs (Intel Xeon).", "r²SCAN relaxation (431 atoms): 41 s on one H100."]}